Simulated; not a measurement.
{"formula": "Ca5Sb3F", "space_group": "I4/mcm", "property": "lattice thermal conductivity", "of": {"temperature_K": 300}, "method": {"name": "the phonons' Boltzmann equation with three-phonon, four-phonon and isotope scattering, and wave-like tunnelling between branches, on forces from r²SCAN+rVV10", "program": "The DFT code, phono3py 4.13 and FourPhonon 1.3, with our own scripts for the force constants", "known_error": "In our test of r²SCAN near 300 K on 44 crystals that are bonded in three dimensions, it lay typically 13% above single crystals' measured values and 50% above polycrystals', and one in ten was off by a factor of 2."}, "notes": ["The crystal is taken as perfectly ordered, and any mixing of its elements on one kind of site, as in a solid solution, would usually lower the conductivity, and greatly if their masses differ widely.", "The conductivity is a mean over directions, for the perfect lattice as it is at 0 K, whether or not that survives to this temperature.", "The force constants were fitted to the forces in 66 randomly displaced supercells, with Born charges found by perturbation theory with r²SCAN.", "The strongest bonds set the cubic forces' share, which says little of a loosely held atom.", "The carriers' medians are weighted by the heat that each mode carries, and that of the free path needn't be the product of the other two. These medians follow whichever modes still carry the heat, so more scattering can raise them.", "Branches are counted from the lowest at each wavevector.", "The phonons' mesh has 490 wavevectors, and a listed mode's share of the heat is that of all its equivalent wavevectors together. The modes nearest Γ also stand for the longer waves that the mesh misses, so their shares, and those of the lowest frequencies, depend on the mesh.", "Tunnelling between branches is in the conductivity, and is left out of the shares of the heat and of the medians.", "An element's sites are numbered in the order in which the structure lists them.", "Wavevectors q are in the reciprocal axes of the conventional cell.", "The values leave out spin–orbit coupling.", "The remaining notes are on the crystal's structure and ground state.", "Without spin–orbit coupling, a narrow gap in r²SCAN+rVV10 of a compound of Sb, Te, Hg or Tl can be too wide as well as too narrow.", "With spin–orbit coupling a gap in r²SCAN+rVV10 is usually too narrow, so it needn't be nearer the real one than the gap without."], "values": {"conductivity_W_per_m_K": 1.3, "conductivity_by_axis_W_per_m_K": {"a": 1.2, "b": 1.2, "c": 1.4}, "isotopically_pure_conductivity_W_per_m_K": 1.3, "conductivity_in_100_nm_grains_W_per_m_K": 1.1, "conductivity_by_axis_within_one_100_nm_grain_W_per_m_K": {"a": 1.0, "b": 1.0, "c": 1.1}, "frequency_below_which_heat_is_carried_in_100_nm_grains_cm-1": {"50%": 53, "90%": 164}, "percent_of_heat_by_the_lowest_three_branches_in_100_nm_grains": 53, "lattice_thermal_diffusivity_mm2_per_s": 0.88, "isochoric_heat_capacity_MJ_per_m3_K": 1.44, "heat_carriers": {"median_free_path_nm": 11, "median_speed_km_per_s": 2.2, "median_lifetime_ps": 4.7, "percent_of_heat_capacity_that_carries_half_the_heat": 1.1}, "frequency_below_which_heat_is_carried_cm-1": {"50%": 43, "90%": 150}, "percent_of_heat_by_frequency_cm-1": {"0 to 20": 10, "20 to 40": 34, "40 to 60": 19, "60 to 80": 8, "80 to 100": 7, "100 to 120": 6, "120 to 140": 4, "140 to 160": 4, "160 to 180": 3, "180 to 200": 2, "over 200": 4}, "percent_of_heat_by_branch": {"1": 18, "2": 21, "3": 21, "4": 3, "5": 2, "6": 1, "7 to 54": 33}, "modes_that_carry_the_most_heat": [{"branch": 2, "at": "q = (1/7, 0, 0)", "equivalent_wavevectors": 4, "frequency_cm-1": 17, "speed_km_per_s": 3.0, "lifetime_ps": 38, "percent_of_heat": 4.5}, {"branch": 3, "at": "q = (1/7, 0, 0)", "equivalent_wavevectors": 4, "frequency_cm-1": 25, "speed_km_per_s": 4.3, "lifetime_ps": 19, "percent_of_heat": 4.4}, {"branch": 3, "at": "q = (0, 0, 1/5)", "equivalent_wavevectors": 2, "frequency_cm-1": 21, "speed_km_per_s": 4.3, "lifetime_ps": 44, "percent_of_heat": 4.2}, {"branch": 3, "at": "q = (1/7, 0, 1/5)", "equivalent_wavevectors": 8, "frequency_cm-1": 33, "speed_km_per_s": 4.2, "lifetime_ps": 8.9, "percent_of_heat": 3.2}, {"branch": 1, "at": "q = (1/7, 0, 1/5)", "equivalent_wavevectors": 8, "frequency_cm-1": 18, "speed_km_per_s": 2.3, "lifetime_ps": 23, "percent_of_heat": 2.6}, {"branch": 2, "at": "q = (1/7, 0, 1/5)", "equivalent_wavevectors": 8, "frequency_cm-1": 22, "speed_km_per_s": 2.9, "lifetime_ps": 15, "percent_of_heat": 2.6}, {"branch": 3, "at": "q = (1/7, 1/7, 0)", "equivalent_wavevectors": 4, "frequency_cm-1": 37, "speed_km_per_s": 4.2, "lifetime_ps": 11, "percent_of_heat": 2.2}, {"branch": 3, "at": "q = (1/7, 1/7, 1/5)", "equivalent_wavevectors": 8, "frequency_cm-1": 42, "speed_km_per_s": 3.9, "lifetime_ps": 5.8, "percent_of_heat": 1.6}], "heat_capacity_weighted_anharmonic_linewidth_percent_of_frequency": 2.5, "cubic_forces_at_classical_thermal_displacements_percent_of_harmonic": 18, "four_phonon_percent_of_heat_carrying_phonons_scattering": 12, "tunnelling_percent_of_conductivity": 17}, "structure": {"cell": {"a": 8.442, "c": 13.827}, "sites": [["Ca", "4c", 0, 0, 0], ["Ca", "16l", 0.148, 0.648, 0.1411], ["Sb", "4a", 0, 0, 0.25], ["Sb", "8h", 0.3438, 0.8438, 0], ["F", "4b", 0, 0.5, 0.25]], "relaxed_in": "r²SCAN+rVV10", "starting_structure": "a guess, made by putting other elements into another crystal's structure, and relaxing or resizing it with learned potentials"}, "ground_state": {"method": "r²SCAN+rVV10", "program": "dft", "energy_above_hull_meV_per_atom": 0, "magnetic_order": "none"}, "notes_on_the_results": {"notes": ["The conductivity would be 12% higher without four-phonon scattering, and unchanged in the relaxation-time approximation.", "Our own correction for the longest sound waves, which phono3py's mesh samples poorly, gives 10% of the conductivity.", "The grains' walls are taken to scatter every phonon. The conductivity in grains includes 0.22 W/(m K) of tunnelling, which was calculated again with the walls' scattering added to the modes' widths. The values by axis within one grain include tunnelling.", "Tunnelling isn't calculated again for the mean values without four-phonon scattering and with one isotope of each element, but is held at 0.22 W/(m K).", "By the fitted force constants, the lowest optical mode at Γ is 53 cm⁻¹, with 76% of its kinetic energy on Sb (48% on Sb2 and 28% on Sb1) and 22% on Ca (22% on Ca2); and the lowest mode of the waves that double the cell, at q = (1/2, 0, 1/2), is 45 cm⁻¹, with 63% of its kinetic energy on Sb (36% on Sb2 and 27% on Sb1) and 34% on Ca (25% on Ca2). A mode can be low because its atoms are heavy, so these shares needn't show which atom is held most loosely.", "A separate calculation of its harmonic spectrum, by frozen waves, found no imaginary mode at its own wavevectors."]}, "run_times": {"this_property": ["Drawing of randomly displaced supercells: 2 s on 4 vCPUs (AMD EPYC).", "r²SCAN+rVV10 single point, 70 runs: from 12 s (54 atoms, 4 k-points) to 79 s (90 atoms, 12 k-points) on 16 vCPUs, summing to 32 min.", "r²SCAN DFPT permittivity and Born charges with their ground state (18 atoms, 75 k-points, 7×7×7 k-mesh for the density and further k-points of its own for the field's response): 2.5 min on 16 vCPUs (AMD EPYC).", "phono3py and FourPhonon, phonon Boltzmann transport with three-phonon scattering and randomly sampled four-phonon processes, after a fit of force constants to given forces (18 atoms, 490 three-phonon q-points): 3.2 min on 16 vCPUs (AMD EPYC).", "Together these used 10 vCPU-hours."]}}